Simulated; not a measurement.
{"material": "amorphous Si₄₅La₃₂Y₁₂Al₁₁ oxide", "family": "silicate, aluminate and oxynitride glasses", "design": {"Al": 11, "Mg": 0, "Sr": 0, "La": 32, "Y": 12, "Sc": 0, "Ta": 0, "Ti": 0, "nitrogen": 0}, "nominal_atomic_percent": {"Si": 16.51, "La": 11.74, "Y": 4.4, "Al": 4.04, "O": 63.3}, "method": "One small cell of this glass, which a learned potential quenched from the melt. r²SCAN in the DFT code relaxed the atoms without spin, in a cell whose volume the potential had set, and HSE06 was run on the result. A gap lies between a cell's highest filled and lowest empty levels at Γ, so tail and defect states count. The formation energy is from the elements' crystals and O₂ and N₂ molecules, with no correction. The quench is many orders of magnitude faster than any real melt's, and the glass has no hydrogen or pores, so a deposited film may be denser or lighter. This composition may crystallise or unmix when it is really melted.", "check_against_measurements": "None of these values has been checked against measurements.", "atoms_in_the_cell": {"Al": 3, "La": 9, "O": 50, "Si": 13, "Y": 4}, "shows_crystalline_order": false, "formation_energy_ev_per_atom": -3.345, "r2scan_gap_ev": 4.659, "hse06_gap_ev": 5.83, "relaxation": {"converged": true, "steps": 14, "energy_change_ev": -0.19, "largest_force_left_ev_per_angstrom": 0.062}, "structure_from_the_learned_potential": {"cubic_cell_side_angstrom": 10.433, "positions_angstrom": {"Al": [[0.26, 5.757, 1.444], [2.908, 0.458, 1.192], [8.483, 4.009, 10.423]], "La": [[7.459, 4.051, 3.744], [5.848, 1.18, 9.245], [8.06, 8.068, 3.588], [5.377, 8.162, 0.46], [9.707, 0.151, 0.597], [3.042, 0.452, 5.112], [1.601, 7.487, 5.727], [3.472, 5.477, 2.467], [1.347, 3.261, 6.487]], "O": [[1.954, 1.008, 7.097], [7.641, 9.463, 5.433], [7.952, 0.043, 9.625], [5.446, 7.471, 6.621], [9.514, 5.456, 2.993], [1.761, 9.467, 1.28], [2.037, 8.994, 3.932], [9.145, 5.673, 0.322], [3.356, 9.039, 6.65], [9.514, 10.16, 3.041], [1.168, 7.032, 2.334], [3.592, 7.834, 2.021], [5.669, 9.429, 8.203], [4.748, 5.884, 0.513], [4.907, 5.043, 6.581], [1.235, 5.989, 10.277], [5.847, 0.762, 4.47], [7.287, 3.793, 1.296], [9.941, 8.183, 0.047], [9.249, 4.284, 5.367], [1.62, 1.68, 1.226], [6.474, 3.225, 5.709], [7.53, 3.574, 9.047], [4.866, 3.085, 0.152], [3.893, 0.588, 2.718], [0.762, 1.303, 4.698], [1.147, 6.884, 7.938], [4.137, 10.414, 0.053], [1.215, 4.271, 1.86], [9.895, 2.972, 0.311], [7.214, 1.017, 6.96], [6.473, 6.152, 4.533], [6.146, 9.422, 2.538], [5.178, 3.859, 2.759], [1.208, 5.183, 4.877], [2.472, 4.569, 8.377], [10.264, 9.535, 7.061], [10.041, 1.756, 7.549], [7.657, 7.613, 1.264], [8.42, 1.516, 4.645], [7.793, 7.435, 9.049], [3.799, 6.482, 4.678], [3.821, 7.654, 8.859], [3.672, 2.836, 5.539], [6.209, 1.582, 1.903], [10.352, 4.514, 8.105], [9.922, 2.312, 2.699], [9.74, 6.993, 5.056], [0.865, 10.369, 9.262], [4.911, 2.872, 7.867]], "Si": [[8.601, 7.243, 10.422], [1.106, 5.428, 8.723], [5.529, 0.424, 2.855], [2.12, 8.358, 2.452], [0.545, 2.847, 1.531], [10.068, 5.468, 4.559], [4.536, 8.435, 7.596], [5.787, 3.133, 1.452], [7.234, 0.6, 5.394], [9.853, 1.11, 3.843], [4.977, 3.388, 6.331], [0.552, 0.42, 7.711], [5.173, 6.307, 5.513]], "Y": [[8.027, 9.252, 7.758], [8.398, 3.11, 7.18], [4.527, 4.769, 9.089], [1.621, 8.277, 9.6]]}}, "structure_relaxed_by_dft": {"cubic_cell_side_angstrom": 10.433, "positions_angstrom": {"Al": [[0.259, 5.787, 1.55], [2.813, 0.43, 1.208], [8.527, 4.065, 10.367]], "La": [[7.507, 3.978, 3.684], [5.615, 1.088, 9.16], [8.064, 8.04, 3.639], [5.477, 8.103, 0.4], [9.527, 0.104, 0.588], [2.953, 0.474, 5.137], [1.613, 7.456, 5.764], [3.504, 5.421, 2.316], [1.407, 3.36, 6.747]], "O": [[1.914, 1.011, 7.149], [7.598, 9.454, 5.446], [7.792, 0.063, 9.582], [5.471, 7.538, 6.351], [9.483, 5.449, 3.113], [1.619, 9.494, 1.393], [2.156, 8.95, 3.973], [9.197, 5.723, 0.388], [3.301, 8.963, 6.818], [9.445, 10.108, 3.064], [1.049, 7.075, 2.498], [3.462, 7.777, 1.831], [5.672, 9.362, 8.154], [4.967, 5.866, 0.573], [4.921, 5.068, 6.471], [1.374, 6.096, 0.028], [5.843, 0.747, 4.412], [7.335, 3.703, 1.229], [9.977, 8.243, 10.244], [9.146, 4.312, 5.467], [1.628, 1.727, 1.265], [6.44, 3.218, 5.612], [7.545, 3.861, 8.956], [4.922, 3.067, 0.065], [3.866, 0.552, 2.679], [0.746, 1.207, 4.669], [1.384, 6.992, 8.079], [3.844, 10.238, 10.358], [1.146, 4.261, 1.912], [9.877, 2.958, 0.288], [7.136, 1.019, 6.934], [6.468, 6.098, 4.379], [6.08, 9.362, 2.504], [5.211, 3.773, 2.696], [1.128, 5.182, 5.056], [2.662, 4.673, 8.529], [10.173, 9.629, 7.141], [10.013, 1.864, 7.602], [7.857, 7.79, 1.279], [8.422, 1.494, 4.676], [7.691, 7.393, 9.131], [3.783, 6.41, 4.527], [4.198, 7.318, 8.762], [3.648, 2.821, 5.541], [6.169, 1.478, 1.779], [0.125, 4.649, 8.3], [9.86, 2.253, 2.68], [9.703, 7.012, 5.168], [0.798, 0.063, 9.328], [4.976, 2.913, 7.807]], "Si": [[8.674, 7.279, 10.401], [1.317, 5.557, 8.897], [5.493, 0.376, 2.814], [2.077, 8.34, 2.478], [0.495, 2.832, 1.53], [10.005, 5.479, 4.699], [4.612, 8.306, 7.524], [5.825, 3.074, 1.38], [7.201, 0.583, 5.371], [9.826, 1.053, 3.837], [4.967, 3.407, 6.265], [0.48, 0.499, 7.766], [5.167, 6.288, 5.346]], "Y": [[8.004, 9.215, 7.767], [8.256, 3.067, 7.137], [4.787, 4.9, 9.03], [1.764, 8.485, 9.632]]}}, "run_times": ["a learned potential's quench at 7 K/ps in LAMMPS, 4 melts to a run, 4 runs (398 to 403 atoms): 2,871 to 3,897 s each on 4 vCPUs (AMD EPYC).", "a learned potential's quench of 6 small cells in LAMMPS (79 atoms): 183 s on 4 vCPUs (AMD EPYC).", "r²SCAN relaxation, 6 runs (79 atoms): 51 to 98 s each on 16 vCPUs (Intel Xeon).", "r²SCAN single point, 6 runs (79 atoms): 8 to 21 s each on 16 vCPUs (Intel Xeon).", "HSE06 single point, 6 runs (79 atoms): 19 to 41 s each on 16 vCPUs (Intel Xeon)."]}